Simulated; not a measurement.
{"material": "P6₁ In₂Se₃(10-10) on Fm-3m Rb₂PbCl₆(110)", "family": "junctions of semiconductors and insulators", "design": {"substrate": "Rb2PbCl6", "film": "In2Se3", "fit": 1}, "method": "One abrupt interface between two stoichiometric slabs in vacuum, at 0 K, with the film strained to the substrate. Indices are on the axes of each space group's standard setting. Each crystal was relaxed beforehand in r²SCAN+rVV10 in VASP. The learned potential PET-MAD ranked its faces and endings, and with D3 chose the arrangement, and but for magnetic metals and some other magnets set the film's thinning and inner displacements and each slab's far face, which DFT holds as they are. r²SCAN+rVV10 in our DFT code (PAW, 480 eV, dipole correction) relaxed up to 6 Å on each side of the interface, and the same atoms of each slab alone, for up to three pairs of endings. The values are those of the pair with the highest work of separation less the cost of its two cuts, which is the potential's less what the bare slabs gain in DFT. Band edges are those of the unstrained bulk crystals in HSE06, plus any spin–orbit shift from r²SCAN in VASP, lined up by the atoms' potentials in each slab's middle, and followed to the interface along any field there.", "check_against_measurements": {"summary": "The valence offsets were compared with published measurements on 103 pairs, whatever face was measured, and the conduction offsets on 40, many of them derived from measured gaps. They were 0.91 and 0.93 eV off (root mean square). Half of the valence offsets were within 0.38 eV, but 19 missed by over 1 eV, and the worst by 3.9 eV. Sorted afterwards, those with a face that is said to be made neutral by a partly filled plane, or with a warning of a field, did no better than predicting no change, and those with a gap of over 6 eV were about 1.2 eV off. The work and the dipole are unchecked. About a fifth of the library was added after this comparison: most of its magnets, ordered alloys and semimetals, every crystal of over 24 atoms, and those with Pr, Nd or a noble gas.", "properties": {"valence offset": {"bar": "missed, with a mean error in a change of 0.92 eV, against a bar of 0.35 and 1.76 for predicting no change", "least_change_taken_as_resolved": "0.95 eV"}, "conduction offset": {"bar": "missed, with a mean error in a change of 0.70 eV, against a bar of 0.35 and 1.42 for predicting no change", "least_change_taken_as_resolved": "0.95 eV"}}}, "known_limit": "Our DFT code often warns that a k-mesh, which is shifted off Γ, lacks the crystal's symmetry. For 107 bulk crystals with that warning, the HSE06 gaps were within 0.1 eV of VASP's. Its effect on the slabs is untested.", "warnings": ["Only those faces of In₂Se₃ that have small cells were tried, so it may have one of lower energy.", "Nothing tests how far the two crystals would react in time, or whether this interface could be grown. Other faces, endings or oxygen contents can give very different values."], "caution": "Some of these results are doubtful; see the notes after them.", "substrate": {"formula": "Rb2PbCl6", "space_group": "Fm-3m", "lattice_lengths_A": [10.141, 10.141, 10.141], "face": "(110)", "cells_in_the_ending": 1, "outer_planes_before_relaxing": "Cl₂, Rb₂PbCl₂ at 1.8 Å (the cut goes through a plane of Cl₄, and leaves it partly filled, with Cl₂)", "on_the_relaxed_bare_face": "each element's outermost atom lies at a depth of 0.0 Å for Cl, 1.7 Å for Pb and 1.9 Å for Rb", "hse06_gap_eV": 2.28, "r2scan_rvv10_gap_without_spin_orbit_coupling_eV": 1.46, "spin_orbit_coupling_included": true, "bare_ionisation_energy_eV": 8.37, "bare_electron_affinity_eV": 6.09}, "film": {"formula": "In2Se3", "space_group": "P6_1", "lattice_lengths_A": [7.203, 7.203, 19.316], "face": "(10-10)", "cells_in_the_ending": 1, "outer_planes_before_relaxing": "In₂Se₄, In₂Se₂ at 0.4 Å, Se₃ at 2.0 Å, In₄Se at 2.3 Å", "on_the_relaxed_bare_face": "each element's outermost atom lies at a depth of 0.0 Å for Se and 0.9 Å for In", "note": "The lattice lengths are the unstrained crystal's, and the bare levels the strained film's.", "hse06_gap_eV": 1.86, "r2scan_rvv10_gap_without_spin_orbit_coupling_eV": 1.48, "spin_orbit_coupling_included": true, "bare_ionisation_energy_eV": 6.33, "bare_electron_affinity_eV": 4.46}, "fit": "1 cell of In₂Se₃(10-10) on 2 of Rb₂PbCl₆(110), with [1-210] along [1-10], in 145.4 Å² and 246 atoms; the film is strained by +5.0% and −0.4% in the plane and −1.2% along its normal", "values": {"valence_offset_eV": 1.81, "conduction_offset_eV": 1.4, "work_of_separation_J_per_m2": 0.47, "shortest_distance_across_A": 2.44, "interface_dipole_eV": -0.23, "alignment": "staggered (type II), with the lower conduction edge in Rb₂PbCl₆ and the higher valence edge in In₂Se₃"}, "standard_errors": {"valence_offset_eV": 0.2, "conduction_offset_eV": 0.2, "interface_dipole_eV": 0.2}, "definitions": {"valence_offset_eV": "The film's valence edge less the substrate's.", "conduction_offset_eV": "The film's conduction edge less the substrate's.", "work_of_separation_J_per_m2": "The energy to part the interface into two relaxed slabs, with the film still strained.", "shortest_distance_across_A": "The shortest distance between an atom of the substrate and one of the film.", "interface_dipole_eV": "How far joining raises the film's levels against the substrate's, from where a common vacuum level puts them.", "standard_errors": "Rough allowances for tied endings, a field in a slab, charge in r²SCAN's bands or a semimetal's gap on the k-mesh. They aren't statistical, and leave out the method's own error."}, "search": ["the learned potential PET-MAD, with D3's dispersion, relaxed 32 placings of 2 pairs of endings, and has a work of separation of 0.51 J/m² for this one", "Rb₂PbCl₆ ends, before relaxing and in one cell of its face, in Cl₂, Rb₂PbCl₂ at 1.8 Å (the cut goes through a plane of Cl₄, and leaves it partly filled, with Cl₂)", "In₂Se₃ ends, before relaxing and in one cell of its face, in In₂Se₄, In₂Se₂ at 0.4 Å, Se₃ at 2.0 Å, In₄Se at 2.3 Å", "In₂Se₃ is chiral, and the search may have laid it in either hand"], "other_endings": ["in the same DFT with In₂Se₃ ending in Se₂, In₂Se at 0.5 Å, In₂Se₂ at 2.3 Å, In₂Se₄ at 2.6 Å (the cut goes through a plane of Se₃, and leaves it partly filled, with Se₂), which ranks 0.02 J/m² behind: valence offset +1.52 eV, conduction offset +1.11 eV, dipole −0.11 eV and work of separation 0.44 J/m², with a bare ionisation energy of 6.74 eV for In₂Se₃ and In–Cl nearest across (its joined cell's furthest atom, of Cl, moved 7.13 Å; less sure, for a rearranged joined cell, a rearranged bare slab and the start of a reaction or of mixing)"], "bonding": "shortest distance across 2.44 Å (In–Cl, the film's atom first); contacts within 1.17 times their covalent radii and 0.7 Å of both atoms' shortest: In–Cl 2.8 per nm² at 2.44–2.48 Å, Se–Rb 0.7 per nm² at 3.63 Å", "structure": {"cell_A": [[7.171, 0.0, 0.0], [0.0, 20.282, 0.0], [0.0, 0.0, 64.0]], "symbols": "Cl Cl Rb Rb Pb Cl Cl Cl Cl Cl Cl Rb Rb Pb Cl Cl Cl Cl Cl Cl Rb Rb Pb Cl Cl Cl Cl Cl Cl Rb Rb Pb Cl Cl Cl Cl Cl Cl Rb Rb Pb Cl Cl Cl Cl Cl Cl Rb Rb Pb Cl Cl Cl Cl Cl Cl Rb Rb Pb Cl Cl Cl Cl Cl Cl Rb Rb Pb Cl Cl Cl Cl Cl Cl Rb Rb Pb Cl Cl Cl Cl Cl Cl Rb Rb Pb Cl Cl Cl Cl Cl Cl Rb Rb Pb Cl Cl Cl Cl Cl Cl Rb Rb Pb Cl Cl Cl Cl Cl Cl Rb Rb Pb Cl Cl Cl Cl Cl Cl Rb Rb Pb Cl Cl Cl Cl Se Se Se In Se In In In Se Se Se Se Se In In In In Se Se Se Se Se In In In Se In Se Se Se Se Se Se In Se In In In Se Se Se Se Se In In In In Se Se Se Se Se In In In Se In Se Se Se Se Se Se In Se In In In Se Se Se Se Se In In In In Se Se Se Se Se In In In Se In Se Se Se Se Se Se In Se In In In Se Se Se Se Se In In In In Se Se Se Se Se In In In Se In Se Se Se", "substrate_atoms": 126, "positions_from_the_learned_potential_A": [[5.29, 0.0, 6.91], [1.88, 20.28, 6.91], [3.58, 2.33, 8.86], [3.58, 7.81, 8.85], [7.17, 20.28, 8.56], [7.16, 7.6, 8.67], [0.0, 2.54, 8.67], [1.74, 20.28, 10.45], [5.42, 0.0, 10.46], [1.82, 5.07, 10.4], [5.34, 5.07, 10.4], [0.0, 7.63, 12.24], [7.17, 2.51, 12.24], [3.59, 5.07, 12.23], [3.58, 2.53, 12.26], [3.59, 7.61, 12.26], [5.38, 5.07, 14.03], [1.79, 5.07, 14.03], [5.38, 0.0, 14.03], [1.79, 0.0, 14.03], [3.59, 2.54, 15.82], [3.59, 7.61, 15.82], [0.0, 0.0, 15.82], [0.0, 7.61, 15.82], [0.0, 2.53, 15.82], [1.79, 0.0, 17.61], [5.38, 0.0, 17.61], [1.79, 5.07, 17.61], [5.38, 5.07, 17.61], [0.0, 7.61, 19.4], [0.0, 2.54, 19.4], [3.59, 5.07, 19.4], [3.59, 2.54, 19.4], [3.59, 7.6, 19.4], [5.38, 5.07, 21.2], [1.79, 5.07, 21.2], [5.38, 0.0, 21.2], [1.79, 0.0, 21.2], [3.59, 2.54, 22.99], [3.59, 7.61, 22.99], [0.0, 0.0, 22.99], [0.0, 7.61, 22.99], [0.0, 2.53, 22.99], [1.79, 0.0, 24.78], [5.38, 0.0, 24.78], [1.79, 5.07, 24.78], [5.38, 5.07, 24.78], [0.06, 7.73, 26.65], [7.17, 2.57, 26.53], [3.59, 5.05, 26.58], [3.52, 2.51, 26.69], [3.64, 7.61, 26.46], [5.38, 5.04, 28.37], [1.84, 5.2, 28.42], [4.56, 20.17, 29.54], [1.03, 19.48, 28.79], [3.38, 2.82, 30.47], [3.88, 7.8, 29.67], [6.83, 0.24, 30.76], [7.05, 7.51, 30.05], [0.12, 2.6, 29.9], [1.69, 20.23, 32.36], [5.62, 1.67, 32.87], [5.29, 10.14, 6.91], [1.88, 10.14, 6.91], [3.58, 12.47, 8.86], [3.58, 17.95, 8.85], [7.17, 10.14, 8.56], [7.16, 17.74, 8.67], [0.0, 12.68, 8.67], [1.74, 10.14, 10.45], [5.42, 10.14, 10.46], [1.82, 15.22, 10.4], [5.34, 15.21, 10.4], [0.0, 17.77, 12.24], [7.17, 12.65, 12.24], [3.59, 15.21, 12.23], [3.58, 12.68, 12.26], [3.59, 17.75, 12.26], [5.38, 15.21, 14.03], [1.79, 15.21, 14.03], [5.38, 10.14, 14.03], [1.79, 10.14, 14.03], [3.59, 12.68, 15.82], [3.59, 17.75, 15.82], [0.0, 10.14, 15.82], [0.0, 17.75, 15.82], [0.0, 12.67, 15.82], [1.79, 10.14, 17.61], [5.38, 10.14, 17.61], [1.79, 15.21, 17.61], [5.38, 15.21, 17.61], [0.0, 17.75, 19.4], [0.0, 12.68, 19.4], [3.59, 15.21, 19.4], [3.59, 12.68, 19.4], [3.59, 17.74, 19.4], [5.38, 15.21, 21.2], [1.79, 15.21, 21.2], [5.38, 10.14, 21.2], [1.79, 10.14, 21.2], [3.59, 12.68, 22.99], [3.59, 17.75, 22.99], [0.0, 10.14, 22.99], [0.0, 17.75, 22.99], [0.0, 12.67, 22.99], [1.79, 10.14, 24.78], [5.38, 10.14, 24.78], [1.79, 15.21, 24.78], [5.38, 15.21, 24.78], [7.1, 17.64, 26.4], [0.04, 12.62, 26.47], [3.59, 15.26, 26.59], [3.59, 12.72, 26.5], [3.57, 17.78, 26.63], [5.39, 15.23, 28.42], [1.73, 15.17, 28.37], [5.66, 10.49, 28.56], [2.0, 10.27, 28.64], [3.72, 12.74, 29.76], [2.6, 17.4, 30.82], [0.21, 10.03, 30.55], [5.72, 17.64, 31.83], [1.88, 14.23, 31.87], [2.38, 8.46, 32.33], [4.65, 11.18, 32.33], [2.42, 1.72, 56.71], [4.15, 10.73, 56.7], [2.3, 14.84, 56.79], [2.81, 17.2, 56.18], [5.25, 4.67, 56.55], [4.51, 0.36, 56.12], [3.93, 8.31, 55.98], [2.75, 4.56, 55.94], [4.89, 18.35, 57.09], [1.93, 6.91, 56.64], [5.61, 14.23, 54.96], [0.99, 11.45, 54.74], [1.1, 18.49, 54.77], [1.03, 14.12, 54.66], [5.5, 11.45, 54.65], [1.35, 1.1, 54.39], [6.09, 3.87, 54.33], [5.9, 8.19, 54.32], [5.88, 1.18, 54.12], [1.43, 3.87, 53.78], [4.94, 17.51, 52.84], [2.09, 8.02, 52.6], [4.52, 14.6, 52.62], [2.4, 17.98, 52.55], [2.11, 10.7, 52.51], [1.97, 15.11, 52.44], [4.59, 7.25, 52.37], [4.49, 4.58, 52.38], [2.81, 0.56, 52.31], [4.46, 11.72, 52.24], [5.95, 1.53, 50.58], [0.55, 10.77, 50.44], [6.06, 14.75, 50.43], [5.89, 17.41, 50.42], [1.3, 4.92, 50.39], [1.13, 0.51, 50.35], [0.92, 7.9, 50.22], [5.91, 4.52, 50.17], [1.22, 18.14, 50.21], [5.55, 7.4, 49.99], [2.06, 14.15, 48.78], [4.68, 11.37, 48.56], [4.51, 18.42, 48.52], [4.61, 14.03, 48.38], [2.04, 11.28, 48.37], [4.84, 1.14, 48.27], [2.28, 3.91, 48.25], [2.4, 8.29, 48.12], [2.2, 1.25, 48.08], [4.83, 4.03, 47.86], [1.35, 17.52, 46.65], [5.67, 8.0, 46.44], [0.99, 14.64, 46.46], [5.98, 18.03, 46.41], [5.75, 10.66, 46.29], [5.6, 15.05, 46.25], [1.0, 7.29, 46.22], [0.83, 4.64, 46.2], [6.32, 0.62, 46.2], [0.93, 11.66, 46.05], [2.37, 1.53, 44.42], [4.14, 10.77, 44.28], [2.47, 14.75, 44.27], [2.3, 17.41, 44.26], [4.88, 4.92, 44.23], [4.71, 0.51, 44.19], [4.51, 7.9, 44.06], [2.32, 4.52, 44.01], [4.81, 18.14, 44.04], [1.96, 7.4, 43.83], [5.65, 14.15, 42.62], [1.09, 11.37, 42.4], [0.93, 18.42, 42.35], [1.02, 14.03, 42.22], [5.62, 11.28, 42.21], [1.25, 1.14, 42.1], [5.86, 3.91, 42.09], [5.98, 8.29, 41.96], [5.78, 1.25, 41.92], [1.24, 4.03, 41.7], [4.94, 17.52, 40.49], [2.08, 8.0, 40.27], [4.57, 14.64, 40.3], [2.4, 18.03, 40.25], [2.17, 10.66, 40.13], [2.02, 15.05, 40.09], [4.59, 7.29, 40.06], [4.42, 4.64, 40.04], [2.74, 0.62, 40.04], [4.52, 11.66, 39.88], [5.87, 1.56, 38.44], [0.55, 10.66, 38.15], [6.09, 14.69, 38.14], [5.94, 17.36, 38.08], [1.33, 4.91, 38.07], [1.04, 0.59, 38.06], [0.91, 7.82, 37.92], [5.93, 4.62, 37.86], [1.24, 18.2, 37.88], [5.53, 7.39, 37.66], [2.15, 13.71, 36.59], [4.82, 11.05, 36.41], [4.59, 18.02, 35.93], [4.67, 13.66, 36.16], [2.18, 10.91, 36.09], [4.71, 1.53, 36.13], [2.17, 4.06, 35.77], [2.46, 8.1, 35.9], [2.08, 1.38, 35.84], [4.86, 4.1, 35.55], [1.49, 16.82, 34.51], [5.74, 7.72, 33.93], [1.09, 14.21, 34.19], [6.21, 16.95, 34.12], [5.89, 10.22, 34.19], [5.57, 14.4, 33.86], [1.04, 7.15, 33.88], [1.32, 4.64, 33.48], [5.35, 19.96, 34.51], [1.01, 11.41, 33.85]], "relaxed_positions_A": [[5.29, 0.0, 6.91], [1.88, 20.28, 6.91], [3.58, 2.33, 8.86], [3.58, 7.81, 8.85], [7.17, 20.28, 8.56], [7.16, 7.6, 8.67], [0.0, 2.54, 8.67], [1.74, 20.28, 10.45], [5.42, 0.0, 10.46], [1.82, 5.07, 10.4], [5.34, 5.07, 10.4], [0.0, 7.63, 12.24], [7.17, 2.51, 12.24], [3.59, 5.07, 12.23], [3.58, 2.53, 12.26], [3.59, 7.61, 12.26], [5.38, 5.07, 14.03], [1.79, 5.07, 14.03], [5.38, 0.0, 14.03], [1.79, 0.0, 14.03], [3.59, 2.54, 15.82], [3.59, 7.61, 15.82], [0.0, 0.0, 15.82], [0.0, 7.61, 15.82], [0.0, 2.53, 15.82], [1.79, 0.0, 17.61], [5.38, 0.0, 17.61], [1.79, 5.07, 17.61], [5.38, 5.07, 17.61], [0.0, 7.61, 19.4], [0.0, 2.54, 19.4], [3.59, 5.07, 19.4], [3.59, 2.54, 19.4], [3.59, 7.6, 19.4], [5.38, 5.07, 21.2], [1.79, 5.07, 21.2], [5.38, 0.0, 21.2], [1.79, 0.0, 21.2], [3.59, 2.54, 22.99], [3.59, 7.61, 22.99], [0.0, 0.0, 22.99], [0.0, 7.61, 22.99], [0.0, 2.53, 22.99], [1.79, 0.0, 24.78], [5.38, 0.0, 24.78], [1.79, 5.07, 24.78], [5.38, 5.07, 24.78], [0.05, 7.82, 26.72], [7.14, 2.62, 26.46], [3.58, 5.07, 26.56], [3.52, 2.52, 26.65], [3.62, 7.62, 26.46], [5.35, 5.05, 28.36], [1.78, 5.2, 28.35], [4.43, 20.21, 29.49], [0.67, 19.32, 29.02], [3.23, 2.95, 30.37], [3.87, 7.79, 29.7], [6.52, 0.31, 30.84], [7.09, 7.41, 30.03], [0.02, 2.5, 29.78], [1.33, 20.32, 32.34], [5.17, 1.59, 32.58], [5.29, 10.14, 6.91], [1.88, 10.14, 6.91], [3.58, 12.47, 8.86], [3.58, 17.95, 8.85], [7.17, 10.14, 8.56], [7.16, 17.74, 8.67], [0.0, 12.68, 8.67], [1.74, 10.14, 10.45], [5.42, 10.14, 10.46], [1.82, 15.22, 10.4], [5.34, 15.21, 10.4], [0.0, 17.77, 12.24], [7.17, 12.65, 12.24], [3.59, 15.21, 12.23], [3.58, 12.68, 12.26], [3.59, 17.75, 12.26], [5.38, 15.21, 14.03], [1.79, 15.21, 14.03], [5.38, 10.14, 14.03], [1.79, 10.14, 14.03], [3.59, 12.68, 15.82], [3.59, 17.75, 15.82], [0.0, 10.14, 15.82], [0.0, 17.75, 15.82], [0.0, 12.67, 15.82], [1.79, 10.14, 17.61], [5.38, 10.14, 17.61], [1.79, 15.21, 17.61], [5.38, 15.21, 17.61], [0.0, 17.75, 19.4], [0.0, 12.68, 19.4], [3.59, 15.21, 19.4], [3.59, 12.68, 19.4], [3.59, 17.74, 19.4], [5.38, 15.21, 21.2], [1.79, 15.21, 21.2], [5.38, 10.14, 21.2], [1.79, 10.14, 21.2], [3.59, 12.68, 22.99], [3.59, 17.75, 22.99], [0.0, 10.14, 22.99], [0.0, 17.75, 22.99], [0.0, 12.67, 22.99], [1.79, 10.14, 24.78], [5.38, 10.14, 24.78], [1.79, 15.21, 24.78], [5.38, 15.21, 24.78], [7.11, 17.61, 26.39], [0.05, 12.56, 26.54], [3.58, 15.25, 26.58], [3.61, 12.71, 26.49], [3.55, 17.77, 26.6], [5.39, 15.24, 28.39], [1.74, 15.17, 28.35], [5.64, 10.41, 28.57], [1.96, 10.26, 28.68], [3.73, 12.72, 29.76], [2.52, 17.4, 30.88], [0.19, 9.93, 30.64], [5.61, 17.98, 31.91], [1.75, 14.22, 31.73], [2.37, 8.48, 32.32], [4.67, 11.22, 32.31], [2.47, 1.68, 56.73], [4.2, 10.69, 56.72], [2.34, 14.8, 56.81], [2.85, 17.16, 56.2], [5.29, 4.63, 56.57], [4.56, 0.32, 56.14], [3.98, 8.27, 56.0], [2.8, 4.53, 55.96], [4.94, 18.32, 57.11], [1.97, 6.87, 56.66], [5.65, 14.2, 54.98], [1.03, 11.41, 54.76], [1.14, 18.46, 54.79], [1.08, 14.08, 54.68], [5.54, 11.41, 54.67], [1.39, 1.07, 54.41], [6.13, 3.83, 54.35], [5.94, 8.15, 54.34], [5.92, 1.14, 54.14], [1.48, 3.83, 53.8], [4.99, 17.48, 52.86], [2.14, 7.98, 52.62], [4.57, 14.57, 52.64], [2.44, 17.94, 52.57], [2.15, 10.66, 52.53], [2.01, 15.07, 52.46], [4.64, 7.22, 52.39], [4.54, 4.54, 52.4], [2.85, 0.52, 52.33], [4.5, 11.68, 52.26], [6.0, 1.49, 50.6], [0.6, 10.73, 50.46], [6.1, 14.72, 50.45], [5.93, 17.37, 50.44], [1.34, 4.89, 50.41], [1.17, 0.48, 50.37], [0.97, 7.86, 50.24], [5.95, 4.48, 50.19], [1.26, 18.1, 50.22], [5.59, 7.37, 50.01], [2.1, 14.11, 48.8], [4.72, 11.33, 48.58], [4.56, 18.39, 48.53], [4.65, 13.99, 48.4], [2.08, 11.24, 48.39], [4.88, 1.1, 48.28], [2.32, 3.87, 48.27], [2.44, 8.25, 48.14], [2.24, 1.22, 48.1], [4.87, 3.99, 47.88], [1.4, 17.49, 46.67], [5.71, 7.97, 46.45], [1.03, 14.61, 46.48], [6.03, 17.99, 46.43], [5.8, 10.62, 46.31], [5.65, 15.01, 46.27], [1.05, 7.25, 46.24], [0.88, 4.6, 46.22], [6.37, 0.58, 46.22], [0.97, 11.62, 46.06], [2.41, 1.49, 44.44], [4.18, 10.73, 44.3], [2.52, 14.72, 44.29], [2.35, 17.37, 44.28], [4.93, 4.89, 44.25], [4.76, 0.48, 44.21], [4.55, 7.86, 44.08], [2.37, 4.48, 44.03], [4.85, 18.1, 44.06], [2.01, 7.37, 43.85], [5.69, 14.11, 42.64], [1.14, 11.33, 42.42], [0.97, 18.39, 42.37], [1.07, 13.99, 42.24], [5.66, 11.24, 42.23], [1.3, 1.1, 42.12], [5.91, 3.87, 42.11], [6.03, 8.25, 41.98], [5.83, 1.22, 41.94], [1.29, 3.99, 41.72], [4.98, 17.49, 40.51], [2.13, 7.97, 40.29], [4.62, 14.61, 40.32], [2.44, 17.99, 40.27], [2.21, 10.62, 40.15], [2.06, 15.01, 40.1], [4.63, 7.25, 40.08], [4.46, 4.6, 40.05], [2.78, 0.58, 40.05], [4.56, 11.62, 39.9], [6.03, 1.67, 38.52], [0.6, 10.68, 38.15], [6.1, 14.63, 38.11], [6.0, 17.27, 38.14], [1.43, 4.88, 38.02], [1.11, 0.54, 38.04], [0.97, 7.83, 37.94], [6.03, 4.61, 37.9], [1.28, 18.14, 37.9], [5.59, 7.37, 37.68], [2.12, 13.81, 36.53], [4.8, 11.09, 36.39], [4.75, 18.21, 35.97], [4.63, 13.7, 36.13], [2.18, 10.89, 36.08], [4.9, 1.56, 36.17], [2.29, 4.01, 35.74], [2.48, 8.1, 35.89], [2.31, 1.29, 35.82], [4.98, 4.1, 35.53], [1.55, 16.84, 34.34], [5.76, 7.75, 33.78], [1.09, 14.2, 34.12], [6.24, 16.98, 34.09], [5.89, 10.24, 34.18], [5.54, 14.47, 33.82], [1.05, 7.13, 33.91], [1.37, 4.63, 33.47], [6.32, 19.87, 35.25], [1.01, 11.42, 33.83]], "largest_force_eV_per_A": 0.036}, "notes_on_the_results": {"warnings": ["Rb₂PbCl₆'s bare levels, and so the dipole, are those of its partly filled plane, and may be far from a real surface's. So may the line-up, where the crystals hardly bond.", "In r²SCAN's narrower gaps the two crystals' bands overlap, so charge that passes between them may make the offsets too small.", "The joined cell has rearranged, moving an atom of Cl in Rb₂PbCl₆ by 2.8 Å and an atom of Se in In₂Se₃ by 1.7 Å, and another search could end elsewhere.", "The crystals have begun to react or mix, and the values include that. These atoms have lost at least half of their shortest bonds to their own crystal, and are bonded to the other: 2 Cl of Rb₂PbCl₆ (from Pb to In)."]}, "run_times": ["structure search with the learned potential PET-MAD and D3 (246 atoms): 1,012 s on 16 vCPUs (AMD EPYC).", "r²SCAN+rVV10 potentials and edges of a bulk crystal in our DFT code, 2 runs (9 to 30 atoms): 5 to 32 s each on 16 vCPUs (AMD EPYC).", "HSE06 band edges of a bulk crystal in our DFT code (9 atoms): 6 s on 16 vCPUs (AMD EPYC).", "HSE06 band edges of a bulk crystal in our DFT code (30 atoms): 81 s on 60 vCPUs (Intel Xeon).", "r²SCAN+rVV10 relaxation of a slab in our DFT code, 6 runs (120 to 246 atoms): 64 to 4,498 s each on 16 vCPUs (AMD EPYC, Intel Xeon).", "r²SCAN+rVV10 single point of a slab in our DFT code, 2 runs (246 atoms): 772 to 821 s each on 60 vCPUs (Intel Xeon).", "r²SCAN+rVV10 single point of a slab in our DFT code, 3 runs (120 to 126 atoms): 119 to 236 s each on 16 vCPUs (AMD EPYC)."]}